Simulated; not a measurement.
{"property": "local vibrational modes of a defect", "host": "4H-SiC", "formula": "SiC", "defect": "Mg on a site of Si paired with an interstitial F", "symbol": "Mg_Si–F_i", "charge": "0", "space_group_of_the_host": "P6_3mc", "series": ["Local modes of an interstitial F paired with another defect, in 4H-SiC", "Local modes of Mg_Si–F_i in 4H-SiC, by charge", "Local modes of Mg_Si–F_i(0) across hosts"], "method": "Every value is calculated by DFT, and not measured, in the plane-wave PAW program VASP 6.6.1, and is in the meta-GGA r²SCAN unless it's under another method's name. The cell has 96 sites, on the lattice of r²SCAN in our DFT code, with one mean-value k-point, a cutoff of 500 eV and the PAW files C_GW_new, F_GW_new, Mg and Si. Each run began with a rough one in PBEsol. The form and spin that it starts from were the lowest at this charge in HSE06, in a search of many sites, shapes and spins in our DFT code, on an earlier build, in which this charge is stable for some Fermi levels. That leaves out states whose carrier spreads into the host's bands. Such a search misses a lower form in about 4% of cases. r²SCAN relaxed that start, and moved each light atom (F#2 and Mg#1) by ±0.02 Å along three axes. The other force constants began as the perfect supercell's in r²SCAN, with guessed springs for new bonds. Those that a local mode needs were then calculated, by further moves along it, until at least 95% of it lay along calculated moves. That analysis is by our own code. To compare methods, the screened hybrid HSE06 and the GGAs PBEsol and RPBE were each set to relax the defect in that cell, and to move it there along the highest of those modes, up to three (only the highest of a degenerate set), allowing for a small change in their shape. All keep that one lattice. Each method's own would change its values. There is no dispersion term, spin–orbit coupling, temperature or zero-point expansion of the lattice.", "lab_check": "For modes of heavier atoms, r²SCAN passed a check against 45 measured lines in semiconductors, with none in an oxide. It found no mode for one. Its harmonic values of the rest were 2.0% off on average and 9% at worst, and its changes between defects in one host were 8% off, with the right sign in 269 of the 270 that were over 3%. HSE06 was about 2% off, and PBEsol and RPBE 3 to 4% too low. Over both H and heavier atoms, 45 isotope shifts were 4.6% off. Most of the measured lines were read in abstracts, reviews and tables, and no mode in a gap of the host's bands was among them.", "known_error": "In 95 defects in oxides, nitrides and other crystals with wide gaps, a cell of about twice this size changed local modes by 0.5% on average and 2.6% at most, but for one that relaxed otherwise. A 2×2×2 k-mesh changed those of about 120 defects by 0.2% on average and 3% at most. Harder PAW files at 950 eV changed 115 defects' modes by 0.5% on average and 7% at most. Moving every atom changed three defects' by at most 0.2%. A mode near a band's edge can count as local in one cell and not in another, and one can be missed if it's weakly localised, above all in a gap, or if it lies mostly on a displaced neighbour. Under 1,000 cm⁻¹ HSE06's values, which come from its forces, are now and then rough. ", "definitions": "A local mode here lies outside the perfect crystal's phonon bands (over 1% above their top, or in a gap and 2.5% clear of them), and has at least 30% of its kinetic energy on the light atoms and their neighbours. The defect's other atoms may have modes of their own, which are given apart, and only where they were calculated and lie over 2% above the bands. The point group is that of the atoms within about 3 Å of the defect, to 0.05 Å. Modes that it makes degenerate are given as one, at their mean, since the cell's shape and its k-points can split them, and can lower the point group too. Wavenumbers are harmonic unless they're called anharmonic, and are for each element's commonest isotope. Whether a mode shows in infrared absorption or Raman scattering isn't calculated. A light atom's force constants and own wavenumbers are with every other atom held, along its three principal axes, and aren't lines of a spectrum. Its quartiles are those of the wavenumbers among which its kinetic energy along that axis is shared once all atoms move. Inside the host's bands these are rough, since they rest mostly on the perfect crystal's force constants, and are no sharp lines. A small v is a vacancy.", "notes": ["PBEsol has no value for a mode that may mix strongly with others in that method, or that it found unstable."], "structure_in_r²SCAN": {"shape": "One Mg lies 0.82 Å from a 4-fold site of Si, with 1 F at 1.78 Å, 4 C at 2.01 to 2.29 Å and 3 Si at 2.55 to 2.63 Å. One F lies between the sites, with 1 C at 1.45 Å and 1 Mg at 1.78 Å. Those two atoms are 1.78 Å apart.", "point_group": "Cs", "atoms_Å": {"Mg#1": "0.000 0.000 0.000", "F#2": "0.009 -0.511 1.703", "C#3": "0.003 -0.075 3.089", "C#4": "-1.763 0.970 0.082", "C#5": "1.768 0.970 0.079", "C#6": "0.002 -2.174 0.024", "C#7": "0.002 -0.038 -2.285", "Si#8": "-1.645 0.897 -1.733", "Si#9": "1.646 0.895 -1.736", "Si#10": "0.003 -1.905 -1.809"}, "largest_force_left_eV/Å": 0.005}, "electrons_in_r²SCAN": {"net_spin_μB": 1, "moments_in_the_atoms'_spheres_μB": {"C#6": 0.37}, "least_gap_within_one_spin_at_the_k_point_eV": 0.66, "energies_of_other_net_spins_above_it_unrelaxed_eV": {"3 μB": 2.78}}, "top_of_the_host's_phonon_bands_in_r²SCAN": "956 cm⁻¹, from the force constants of a perfect cell of 160 sites. Those lack the long-range field of the longest longitudinal optical waves, which may lie higher, or in a gap. Without that field a gap among the optical bands can also close, and a mode in it then isn't listed.", "local_modes": [{"r²SCAN_wavenumber_cm⁻¹": 976, "degeneracy": 1, "lies": "2% above the host's phonon bands, but so near them that the longest longitudinal optical waves, which the cell lacks, may reach it", "motion": "It's mostly a motion of other atoms, with under a tenth of its kinetic energy on F#2 and Mg#1.", "shares_of_its_kinetic_energy": {"C#4": 0.34, "C#5": 0.28}, "moves_for_a_longest_of_1": {"F#2": "0.00 0.00 0.07", "C#3": "0.00 -0.04 -0.07", "C#4": "-0.70 -0.58 0.43", "C#5": "0.63 -0.49 0.42", "C#6": "0.00 -0.03 0.06", "C#7": "0.00 -0.10 -0.10", "Si#8": "0.06 0.04 -0.06", "Si#9": "-0.05 0.03 -0.06"}, "changes_of_bonds_with_those_moves": {"F#2–C#3": -0.14, "Mg#1–C#4": 0.36, "Mg#1–C#5": 0.34}, "by_method_cm⁻¹": {"r²SCAN": 976, "HSE06": 983, "PBEsol": 953, "RPBE": 962}, "methods'_range_as_%_of_their_mean": 3.1}, {"r²SCAN_wavenumber_cm⁻¹": 968, "degeneracy": 1, "lies": "1% above the host's phonon bands, but so near them that the longest longitudinal optical waves, which the cell lacks, may reach it", "motion": "It mainly stretches C#3–F#2.", "shares_of_its_kinetic_energy": {"F#2": 0.39, "C#3": 0.34, "Mg#1": 0.03}, "moves_for_a_longest_of_1": {"Mg#1": "0.00 -0.07 0.18", "F#2": "0.00 -0.06 -0.85", "C#3": "-0.01 0.51 0.86", "C#4": "-0.01 -0.16 0.01", "C#5": "-0.01 -0.14 0.00", "C#6": "0.00 0.12 -0.01", "C#7": "0.00 -0.01 0.08", "Si#8": "-0.02 0.04 -0.05", "Si#9": "0.02 0.04 -0.05"}, "changes_of_bonds_with_those_moves": {"F#2–C#3": 1.8, "Mg#1–F#2": -0.98, "Mg#1–C#6": -0.19, "Mg#1–Si#8": 0.21, "Mg#1–Si#9": 0.2, "Mg#1–Si#10": 0.11}, "direction_of_F#2's_move": "4° from the c axis", "isotopes_in_r²SCAN": [{"change": "²⁶Mg in place of ²⁴Mg at Mg#1", "wavenumber_cm⁻¹": 967, "shift_cm⁻¹": -0.9}, {"change": "¹³C in place of ¹²C at C#3", "no_value": "It then mixes with other modes, or no longer counts as local."}], "by_method_cm⁻¹": {"r²SCAN": 968, "HSE06": 1013, "PBEsol": 969, "RPBE": 954}, "methods'_range_as_%_of_their_mean": 6.1}, {"r²SCAN_wavenumber_cm⁻¹": 710, "degeneracy": 1, "lies": "in the gap between the host's phonon bands, from 627 to 740 cm⁻¹", "shares_of_its_kinetic_energy": {"C#4": 0.34, "C#5": 0.25, "Mg#1": 0.12, "Si#8": 0.05, "Si#9": 0.04}, "moves_for_a_longest_of_1": {"Mg#1": "0.43 -0.02 0.01", "F#2": "0.08 0.00 -0.01", "C#4": "-0.70 0.40 -0.59", "C#5": "-0.60 -0.34 0.50", "C#7": "-0.24 -0.02 0.03", "Si#8": "0.05 -0.03 0.24", "Si#9": "0.05 0.03 -0.21"}, "changes_of_bonds_with_those_moves": {"Mg#1–C#4": 1.17, "Mg#1–C#5": -1.03}, "isotopes_in_r²SCAN": [{"change": "²⁶Mg in place of ²⁴Mg at Mg#1", "wavenumber_cm⁻¹": 707, "shift_cm⁻¹": -3.3}], "by_method_cm⁻¹": {"r²SCAN": 710, "HSE06": 713, "RPBE": 693}, "methods'_range_as_%_of_their_mean": 2.8}, {"r²SCAN_wavenumber_cm⁻¹": 695, "degeneracy": 1, "lies": "in the gap between the host's phonon bands, from 627 to 740 cm⁻¹", "motion": "It's mostly a motion of other atoms, with under a tenth of its kinetic energy on F#2 and Mg#1.", "shares_of_its_kinetic_energy": {"C#5": 0.31, "C#4": 0.23, "C#7": 0.09, "Si#9": 0.04, "Mg#1": 0.04, "Si#8": 0.03, "C#6": 0.02}, "moves_for_a_longest_of_1": {"Mg#1": "-0.03 -0.25 0.05", "F#2": "-0.01 -0.06 -0.10", "C#3": "0.00 -0.05 -0.03", "C#4": "-0.62 0.40 -0.42", "C#5": "0.74 0.46 -0.50", "C#6": "0.00 0.24 0.13", "C#7": "0.03 -0.23 0.50", "Si#8": "0.03 0.00 0.21", "Si#9": "-0.05 0.00 0.24", "Si#10": "0.00 0.07 -0.08"}, "changes_of_bonds_with_those_moves": {"Mg#1–F#2": -0.2, "Mg#1–C#4": 0.81, "Mg#1–C#5": 0.99, "Mg#1–C#6": -0.49, "Mg#1–C#7": -0.44, "Mg#1–Si#10": -0.14}, "isotopes_in_r²SCAN": [{"change": "²⁶Mg in place of ²⁴Mg at Mg#1", "wavenumber_cm⁻¹": 694, "shift_cm⁻¹": -1.0}]}, {"r²SCAN_wavenumber_cm⁻¹": 672, "degeneracy": 1, "lies": "in the gap between the host's phonon bands, from 627 to 740 cm⁻¹", "motion": "It's mostly a motion of other atoms, with under a tenth of its kinetic energy on F#2 and Mg#1.", "shares_of_its_kinetic_energy": {"C#7": 0.7, "Si#9": 0.05, "Si#8": 0.05}, "moves_for_a_longest_of_1": {"Mg#1": "-0.06 0.00 0.01", "C#4": "0.07 -0.02 0.09", "C#5": "0.08 0.03 -0.10", "C#7": "-1.00 0.00 0.00", "Si#8": "0.17 -0.03 -0.03", "Si#9": "0.17 0.03 0.03", "Si#10": "0.10 0.00 0.00"}, "changes_of_bonds_with_those_moves": {"Mg#1–C#4": -0.12, "Mg#1–C#5": 0.13, "Mg#1–Si#8": -0.14, "Mg#1–Si#9": 0.15}, "isotopes_in_r²SCAN": [{"change": "¹³C in place of ¹²C at C#7", "wavenumber_cm⁻¹": 653, "shift_cm⁻¹": -18.6}]}, {"r²SCAN_wavenumber_cm⁻¹": 666, "degeneracy": 1, "lies": "in the gap between the host's phonon bands, from 627 to 740 cm⁻¹", "shares_of_its_kinetic_energy": {"C#3": 0.29, "Mg#1": 0.25, "C#6": 0.1, "F#2": 0.1}, "moves_for_a_longest_of_1": {"Mg#1": "0.00 0.24 -0.61", "F#2": "0.00 -0.16 0.44", "C#3": "0.00 0.03 1.00", "C#4": "-0.07 0.04 -0.01", "C#5": "0.06 0.03 0.00", "C#6": "0.00 -0.55 -0.20", "C#7": "-0.03 0.06 0.21", "Si#8": "0.13 -0.07 0.04", "Si#9": "-0.12 -0.06 0.04", "Si#10": "0.00 0.12 0.08"}, "changes_of_bonds_with_those_moves": {"F#2–C#3": 0.59, "Mg#1–F#2": 1.12, "Mg#1–C#6": 0.8, "Mg#1–C#7": -0.82, "Mg#1–Si#8": -0.64, "Mg#1–Si#9": -0.62, "Mg#1–Si#10": -0.39}, "direction_of_Mg#1's_move": "22° from the c axis", "isotopes_in_r²SCAN": [{"change": "²⁶Mg in place of ²⁴Mg at Mg#1", "wavenumber_cm⁻¹": 660, "shift_cm⁻¹": -6.3}, {"change": "¹³C in place of ¹²C at C#3", "wavenumber_cm⁻¹": 658, "shift_cm⁻¹": -7.8}]}], "light_atoms_in_r²SCAN": [{"atom": "F#2", "neighbours_Å": {"C#3": 1.453, "Mg#1": 1.778}, "angle_between_them_°": 146, "principal_axes": [{"axis": "0.00 0.02 1.00", "force_constant_eV/Å²": 41.1, "own_wavenumber_cm⁻¹": 767, "quartiles_cm⁻¹": [420, 860, 970]}, {"axis": "-0.02 1.00 -0.02", "force_constant_eV/Å²": 5.26, "own_wavenumber_cm⁻¹": 274, "quartiles_cm⁻¹": [170, 170, 260]}, {"axis": "1.00 0.02 0.00", "force_constant_eV/Å²": 1.52, "own_wavenumber_cm⁻¹": 147, "quartiles_cm⁻¹": [100, 100, 100]}]}, {"atom": "Mg#1", "neighbours_Å": {"F#2": 1.778, "C#4": 2.014, "C#5": 2.018, "C#6": 2.174, "C#7": 2.285, "Si#8": 2.552, "Si#9": 2.554, "Si#10": 2.627}, "principal_axes": [{"axis": "0.04 -0.38 0.92", "force_constant_eV/Å²": 23.8, "own_wavenumber_cm⁻¹": 519, "quartiles_cm⁻¹": [300, 500, 670]}, {"axis": "-1.00 0.01 0.05", "force_constant_eV/Å²": 19.3, "own_wavenumber_cm⁻¹": 468, "quartiles_cm⁻¹": [250, 390, 550]}, {"axis": "0.03 0.92 0.38", "force_constant_eV/Å²": 11.1, "own_wavenumber_cm⁻¹": 355, "quartiles_cm⁻¹": [240, 260, 390]}]}], "bonds_by_method_Å": {"F#2–C#3": {"r²SCAN": 1.453, "HSE06": 1.433, "PBEsol": 1.443, "RPBE": 1.457}, "Mg#1–F#2": {"r²SCAN": 1.778, "HSE06": 1.784, "PBEsol": 1.788, "RPBE": 1.793}}, "host_crystal": {"primitive_cell_Å": ["3.0779 0.0000 0.0000", "-1.5390 2.6655 0.0000", "0.0000 0.0000 10.0772"], "supercell_matrices": {"96 sites": [[4, 2, 0], [-2, 2, 0], [1, 2, 1]]}}, "run_times": ["r²SCAN relaxation, force constants and local modes, in VASP, in the small cell (97 atoms): 10,055 s on 16 vCPUs (Intel Xeon).", "HSE06 relaxation and displacements, in VASP, in the small cell (97 atoms): 2,981 s on 32 vCPUs (AMD EPYC).", "PBEsol relaxation and displacements, in VASP, in the small cell (97 atoms): 683 s on 16 vCPUs (AMD EPYC).", "RPBE relaxation and displacements, in VASP, in the small cell (97 atoms): 963 s on 16 vCPUs (AMD EPYC).", "r²SCAN single point at another spin, in VASP, in the small cell (97 atoms): 214 s on 16 vCPUs (AMD EPYC)."]}